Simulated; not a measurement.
{"formula": "Zr3Mn2Al", "space_group": "P4/mmm", "property": "magnetic ground state among collinear orders", "method": {"name": "r²SCAN", "program": "dft", "known_error": "On metals of V to Ni other than oxides and halides in our tests, it told rightly whether a magnet has a net moment or is an antiferromagnet in 82 of 96, made strong magnets' net moments 14% too large on average, and gave moments to 13 of 22 that have no magnetic order. Its competing phases and elements may have used any of our builds. Put on one zero, their energies agreed within 0.13 meV per atom in nine of ten, but about one magnetic run in fifty ended in another state."}, "notes": ["The moments are spins alone, and a site's is that within a sphere whose radius is about 0.4 of its atom's shortest bond.", "A label such as Zr2 counts that element's sites, in the structure's order.", "Plain r²SCAN's moments in the antiferromagnetic metals that we tested were about right where the measured ones are large, but 1 to 2 μB too high where those are about 2 μB or less. Plain r²SCAN also gives moments, small or large, to many metals that have no magnetic order.", "r²SCAN's large moments on Mn made several metals' volumes over 5% too large in our tests."], "caution": "Some of these results are doubtful; see the notes after them.", "values": {"magnetic_order": "antiferromagnetic", "kind_of_order_is_decided_in_this_method": true, "net_moment_μB_per_formula_unit": 0.0, "site_moments_μB": {"Zr2": [0.33, -0.33], "Mn": [3.68, -3.68]}, "list_of_orders": [{"order": "the ground state's order (spins opposed in none of the Mn–Mn pairs at 3.08 Å, all at 4.06 Å and all at 8.12 Å)", "energy_meV_per_magnetic_atom": -31}, {"order": "spins opposed in none of the Mn–Mn pairs at 3.08 Å, none at 4.06 Å and all at 8.12 Å", "energy_meV_per_magnetic_atom": -23}, {"order": "parallel spins on Mn with Zr1 opposed", "energy_meV_per_magnetic_atom": 0}, {"order": "spins opposed in none of the Mn–Mn pairs at 3.08 Å, all at 4.06 Å and none at 8.12 Å", "energy_meV_per_magnetic_atom": 5.0}, {"order": "spins opposed in all of the Mn–Mn pairs at 3.08 Å, all at 4.06 Å and all at 8.12 Å", "energy_meV_per_magnetic_atom": 192}]}, "structure": {"cell": {"a": 3.068, "c": 12.122}, "sites": [["Zr", "1a", 0, 0, 0], ["Zr", "2g", 0, 0, 0.3314], ["Mn", "2h", 0.5, 0.5, 0.1654], ["Al", "1d", 0.5, 0.5, 0.5]], "relaxed_in": "r²SCAN", "starting_structure": "a guess, made by putting other elements into a known structure and scaling its cell"}, "ground_state": {"method": "r²SCAN", "program": "dft", "energy_above_hull_meV_per_atom": 112}, "notes_on_the_results": {"notes": ["By their coarse meshes of k-points, the list's energies can be several meV off.", "The crystal's relaxation moved far from the starting structure.", "Spins are parallel out to 3.07 Å, and opposed in all of the Mn–Mn pairs at 4.01 Å and in none at 4.34 Å. The spins form alternating (001) layers, 4.0 to 8.1 Å apart.", "This is the lowest state found from 19 collinear starts. The list's distances and energies, per Mn, are from rougher runs with fewer k-points, on the structure relaxed from parallel spins. With the two compared states relaxed and with the full k-points, this state lies 33 meV per Mn below the state whose large Mn spins are parallel. The list leaves out further states, from +101 up."]}}